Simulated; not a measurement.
{"material": "amorphous Si₅₄La₄₆ oxynitride with 40% N", "family": "silicate, aluminate and oxynitride glasses", "design": {"Al": 0, "Mg": 0, "Sr": 0, "La": 46, "Y": 0, "Sc": 0, "Ta": 0, "Ti": 0, "nitrogen": 40}, "nominal_atomic_percent": {"Si": 21.82, "La": 18.59, "O": 35.76, "N": 23.84}, "method": "One small cell of this glass, which a learned potential quenched from the melt. r²SCAN in the DFT code relaxed the atoms without spin, in a cell whose volume the potential had set, and HSE06 was run on the result. A gap lies between a cell's highest filled and lowest empty levels at Γ, so tail and defect states count. The formation energy is from the elements' crystals and O₂ and N₂ molecules, with no correction. The quench is many orders of magnitude faster than any real melt's, and the glass has no hydrogen or pores, so a deposited film may be denser or lighter. This composition may crystallise, unmix or lose nitrogen when it is really melted.", "check_against_measurements": "None of these values has been checked against measurements.", "atoms_in_the_cell": {"La": 14, "N": 18, "O": 28, "Si": 17}, "shows_crystalline_order": false, "formation_energy_ev_per_atom": -2.548, "r2scan_gap_ev": 3.403, "hse06_gap_ev": 4.494, "relaxation": {"converged": true, "steps": 7, "energy_change_ev": -0.141, "largest_force_left_ev_per_angstrom": 0.03}, "structure_from_the_learned_potential": {"cubic_cell_side_angstrom": 10.327, "positions_angstrom": {"La": [[10.094, 8.114, 5.455], [7.857, 5.299, 0.563], [2.445, 9.013, 2.849], [4.12, 5.244, 1.899], [6.535, 7.261, 7.92], [4.234, 3.882, 5.901], [8.952, 1.009, 8.006], [0.315, 4.629, 7.264], [9.203, 9.112, 1.384], [5.273, 0.723, 8.816], [1.089, 1.771, 4.747], [0.798, 1.901, 1.01], [2.104, 8.704, 9.387], [6.318, 9.764, 5.166]], "N": [[7.595, 10.046, 2.974], [10.19, 5.639, 1.393], [10.296, 5.718, 4.41], [2.463, 4.621, 0.227], [4.852, 2.983, 3.269], [2.921, 0.103, 7.686], [9.942, 1.305, 3.023], [7.367, 1.988, 4.459], [2.268, 6.653, 5.707], [6.837, 4.401, 4.668], [6.204, 2.917, 6.975], [0.766, 6.567, 9.191], [4.836, 10.299, 3.116], [6.107, 0.826, 0.733], [3.765, 1.239, 5.282], [7.339, 2.623, 9.44], [4.222, 8.72, 5.824], [0.121, 8.066, 3.034]], "O": [[7.316, 3.068, 1.878], [2.57, 1.416, 2.815], [1.307, 9.67, 0.986], [10.202, 8.872, 8.094], [5.619, 6.395, 0.054], [8.891, 3.125, 6.473], [6.934, 9.967, 7.584], [2.846, 2.184, 9.313], [10.314, 4.003, 9.609], [6.17, 8.586, 1.385], [4.7, 6.213, 4.412], [8.481, 7.515, 9.731], [2.064, 6.06, 3.012], [6.511, 5.858, 2.592], [7.039, 7.301, 5.045], [4.747, 6.223, 6.914], [0.725, 0.772, 9.202], [3.628, 7.69, 1.193], [2.07, 4.01, 4.866], [8.983, 0.063, 5.317], [2.704, 4.253, 7.763], [7.105, 5.106, 8.546], [4.773, 8.702, 9.374], [8.851, 1.06, 0.438], [9.092, 6.676, 7.282], [1.736, 9.757, 5.228], [1.001, 2.146, 7.13], [4.864, 3.74, 9.232]], "Si": [[1.889, 1.327, 8.222], [3.199, 3.834, 9.237], [0.284, 6.383, 2.842], [9.708, 7.399, 8.628], [6.408, 3.648, 8.507], [4.075, 1.441, 3.555], [8.566, 0.835, 3.858], [3.178, 10.085, 6.016], [6.544, 3.114, 3.406], [0.819, 5.255, 0.009], [5.067, 7.866, 0.426], [6.422, 6.038, 4.216], [7.414, 1.868, 0.604], [1.646, 5.568, 4.59], [3.913, 7.053, 5.769], [6.136, 10.112, 2.058], [7.424, 3.164, 5.779]]}}, "structure_relaxed_by_dft": {"cubic_cell_side_angstrom": 10.327, "positions_angstrom": {"La": [[10.115, 8.105, 5.439], [7.853, 5.26, 0.574], [2.43, 9.003, 2.865], [4.1, 5.27, 1.907], [6.523, 7.286, 7.895], [4.261, 3.862, 5.872], [8.968, 1.009, 8.027], [0.304, 4.654, 7.253], [9.199, 9.076, 1.355], [5.279, 0.731, 8.778], [1.048, 1.794, 4.772], [0.814, 1.853, 1.058], [2.097, 8.71, 9.367], [6.296, 9.771, 5.144]], "N": [[7.604, 10.044, 2.945], [10.172, 5.597, 1.403], [10.32, 5.717, 4.435], [2.461, 4.631, 0.223], [4.84, 2.97, 3.261], [2.912, 0.111, 7.685], [9.933, 1.363, 3.03], [7.347, 1.958, 4.469], [2.263, 6.657, 5.706], [6.809, 4.378, 4.665], [6.234, 2.914, 6.995], [0.764, 6.603, 9.237], [4.827, 10.284, 3.086], [6.125, 0.817, 0.706], [3.807, 1.227, 5.282], [7.343, 2.675, 9.466], [4.225, 8.715, 5.863], [0.115, 8.039, 3.016]], "O": [[7.327, 3.046, 1.902], [2.554, 1.399, 2.842], [1.294, 9.677, 1.002], [10.151, 8.887, 8.165], [5.593, 6.382, 0.072], [8.917, 3.112, 6.437], [6.961, 9.984, 7.592], [2.842, 2.216, 9.294], [10.307, 4.03, 9.58], [6.169, 8.572, 1.371], [4.687, 6.223, 4.411], [8.453, 7.468, 9.737], [2.063, 6.055, 2.994], [6.527, 5.893, 2.611], [7.025, 7.271, 5.091], [4.745, 6.213, 6.928], [0.768, 0.747, 9.228], [3.613, 7.719, 1.16], [2.117, 4.009, 4.815], [9.002, 0.064, 5.291], [2.687, 4.282, 7.744], [7.103, 5.132, 8.539], [4.803, 8.703, 9.364], [8.864, 1.082, 0.421], [9.145, 6.678, 7.284], [1.745, 9.77, 5.216], [0.982, 2.151, 7.165], [4.854, 3.765, 9.209]], "Si": [[1.893, 1.342, 8.23], [3.192, 3.864, 9.21], [0.279, 6.352, 2.844], [9.696, 7.394, 8.653], [6.406, 3.676, 8.509], [4.071, 1.427, 3.551], [8.569, 0.826, 3.844], [3.186, 10.09, 6.018], [6.53, 3.09, 3.415], [0.819, 5.253, 0.014], [5.061, 7.865, 0.417], [6.408, 6.033, 4.233], [7.418, 1.875, 0.606], [1.674, 5.561, 4.582], [3.907, 7.053, 5.792], [6.134, 10.101, 2.033], [7.433, 3.145, 5.777]]}}, "run_times": ["a learned potential's quench at 7 K/ps in LAMMPS, 4 melts to a run, 4 runs (401 atoms): 3,680 to 4,101 s each on 4 vCPUs (AMD EPYC).", "a learned potential's quench of 6 small cells in LAMMPS (79 atoms): 291 s on 4 vCPUs (AMD EPYC).", "r²SCAN relaxation, 6 runs (77 to 79 atoms): 33 to 57 s each on 16 vCPUs (AMD EPYC, Intel Xeon).", "r²SCAN single point, 6 runs (77 to 79 atoms): 7 to 13 s each on 16 vCPUs (AMD EPYC).", "HSE06 single point, 6 runs (77 to 79 atoms): 20 to 41 s each on 16 vCPUs (AMD EPYC)."]}